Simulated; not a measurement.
{"material": "R-3m Bi₃Se₄(0001) on R-3 ZnSnF₆(01-12)", "family": "metals on semiconductors and insulators", "design": {"substrate": "ZnSnF6", "film": "Bi3Se4", "fit": 1}, "method": "One abrupt interface between two stoichiometric slabs in vacuum, at 0 K, with the film strained to the substrate. Indices are on the axes of each space group's standard setting. Each crystal was relaxed beforehand in r²SCAN+rVV10 in VASP. The learned potential PET-MAD ranked its faces and endings, and with D3 chose the arrangement, and but for magnetic metals and some other magnets set the film's thinning and inner displacements and each slab's far face, which DFT holds as they are. r²SCAN+rVV10 in our DFT code (PAW, 480 eV, dipole correction) relaxed up to 6 Å on each side of the interface, and the same atoms of each slab alone, for up to three pairs of endings. The values are those of the pair with the highest work of separation less the cost of its two cuts, which is the potential's less what the bare slabs gain in DFT. Band edges are those of the unstrained bulk crystals in HSE06, plus any spin–orbit shift from r²SCAN in VASP, lined up by the atoms' potentials in each slab's middle, and followed to the interface along any field there.", "check_against_measurements": {"summary": "The barriers were compared with published measurements on 249 pairs, whatever face was measured and with a pair's two barriers related by its measured gap, and were 0.45 eV off for electrons and 0.53 for holes (root mean square), with the largest misses on wide gaps. Their differences between two substrates under one metal beat predicting none, though for electrons only narrowly without the gaps of over 5 eV, but those between two metals on one substrate didn't: they were 0.44 eV off against 0.38, though 70% of those measured at 0.2 eV or more had the right sign. The works were compared with those of 62 pairs, mostly from liquid drops on ceramics or glass and then raised by 28% (the median by which the solid metals' calculated surface energies exceed their liquids' measured surface tensions), and were 0.76 J/m² too high on average, most of all on nitrides, SiC and diamond, and their differences were worse than predicting none (1.04 against 0.54 J/m²). The dipole is unchecked. Where two metals' barriers were calculated to differ by 0.65 eV or more, the measured difference was typically a third of that, so a ranking of metals is the calculation's, and may not hold in real contacts. The 25 electron barriers that were calculated at 0.6 eV or less, with 1.5 eV or more for holes, were 0.5 eV too low on average. About a fifth of the library was added after this comparison: most of its magnets, ordered alloys and semimetals, every crystal of over 24 atoms, and those with Pr, Nd or a noble gas. Eleven electron barriers with those metals, seven of them Cr's, were then 0.77 eV off, or 0.43 without Cr on BN, which was 2.2 eV too low. Three more were stopped unfinished.", "properties": {"electron barrier": {"bar": "missed, with an error in a change of substrate of 0.63 eV, against a bar of 0.40 and 1.31 for predicting no change", "least_change_taken_as_resolved": "0.65 eV"}, "hole barrier": {"bar": "missed, with an error in a change of substrate of 0.80 eV, against a bar of 0.40 and 1.71 for predicting no change", "least_change_taken_as_resolved": "0.8 eV"}}, "failed": {"a barrier's change between two metals on one substrate": "an error of 0.44 eV, against a bar of 0.40 and 0.38 for predicting no change", "work of separation": "an error in a change of 1.04 J/m², against a bar of 0.45 and 0.54 for predicting no change"}}, "known_limit": "Against measurements of liquid metals on crystals with a gap, this method's works of separation did worse than predicting no change. They are those of ideal, clean faces, and can be many times the measured ones, above all on diamond, SiC and nitrides. Our DFT code often warns that a k-mesh, which is shifted off Γ, lacks the crystal's symmetry. For 107 bulk crystals with that warning, the HSE06 gaps were within 0.1 eV of VASP's. Its effect on the slabs is untested.", "warnings": ["Nothing tests how far the two crystals would react in time, or whether this interface could be grown. Other faces, endings or oxygen contents can give very different values."], "caution": "Some of these results are doubtful; see the notes after them.", "substrate": {"formula": "ZnSnF6", "space_group": "R-3", "lattice_lengths_A": [5.0, 5.0, 13.991], "face": "(01-12)", "cells_in_the_ending": 1, "outer_planes_before_relaxing": "F, F₂ at 1.3 Å, ZnSn at 1.8 Å, F₂ at 2.4 Å (the cut goes through a plane of F₂, and leaves it partly filled, with F)", "on_the_relaxed_bare_face": "each element's outermost atom lies at a depth of 0.0 Å for F, 1.7 Å for Sn and 2.0 Å for Zn", "hse06_gap_eV": 6.33, "r2scan_rvv10_gap_without_spin_orbit_coupling_eV": 4.55, "spin_orbit_coupling_included": true, "bare_ionisation_energy_eV": 11.96, "bare_electron_affinity_eV": 5.64}, "film": {"formula": "Bi3Se4", "space_group": "R-3m", "lattice_lengths_A": [4.327, 4.327, 37.874], "face": "(0001)", "cells_in_the_ending": 1, "outer_planes_before_relaxing": "Se, Bi at 1.4 Å", "on_the_relaxed_bare_face": "each element's outermost atom lies at a depth of 0.0 Å for Se and 1.4 Å for Bi", "note": "The lattice lengths are the unstrained crystal's, and the bare levels the strained film's.", "bare_work_function_eV": 4.54}, "fit": "7 cells of Bi₃Se₄(0001) on 4 of ZnSnF₆(01-12), with [5-4-10] along [01-1-1], in 109.7 Å² and 209 atoms; the film is strained by +0.9% and −4.2% in the plane and +2.9% along its normal", "values": {"electron_barrier_eV": 0.15, "hole_barrier_eV": 6.18, "work_of_separation_J_per_m2": 0.23, "shortest_distance_across_A": 2.89, "interface_dipole_eV": -1.25}, "standard_errors": {"electron_barrier_eV": 0.2, "hole_barrier_eV": 0.2, "interface_dipole_eV": 0.2}, "definitions": {"electron_barrier_eV": "The substrate's conduction edge less the Fermi level.", "hole_barrier_eV": "The Fermi level less the substrate's valence edge.", "work_of_separation_J_per_m2": "The energy to part the interface into two relaxed slabs, with the film still strained.", "shortest_distance_across_A": "The shortest distance between an atom of the substrate and one of the film.", "interface_dipole_eV": "How far joining raises the film's levels against the substrate's, from where a common vacuum level puts them.", "standard_errors": "Rough allowances for tied endings, a field in a slab, charge in r²SCAN's bands or a semimetal's gap on the k-mesh. They aren't statistical, and leave out the method's own error."}, "search": ["the learned potential PET-MAD, with D3's dispersion, relaxed 32 placings, and has a work of separation of 0.47 J/m² for this one", "ZnSnF₆ ends, before relaxing and in one cell of its face, in F, F₂ at 1.3 Å, ZnSn at 1.8 Å, F₂ at 2.4 Å (the cut goes through a plane of F₂, and leaves it partly filled, with F)", "Bi₃Se₄ ends, before relaxing and in one cell of its face, in Se, Bi at 1.4 Å"], "other_endings": [], "bonding": "shortest distance across 2.89 Å (Se–F, the film's atom first); contacts within 1.17 times their covalent radii and 0.7 Å of both atoms' shortest: none", "structure": {"cell_A": [[0.0, 10.97, 0.0], [-10.0, -5.485, 0.0], [0.0, 0.0, 44.8]], "symbols": "F F F Zn Sn F F F F F F Zn Sn F F F F F F Zn Sn F F F F F F Zn Sn F F F F F F Zn Sn F F F F F F Zn Sn F F F F F F Zn Sn F F F F F F Zn Sn F F F F F F Zn Sn F F F F F F Zn Sn F F F F F F Zn Sn F F F F F F Zn Sn F F F F F F Zn Sn F F F F F F Zn Sn F F F F F F Zn Sn F F F F F F Zn Sn F F F F F F Zn Sn F F F F F F Zn Sn F F F F F F Zn Sn F F F F F F Zn Sn F F F Se Bi Se Bi Se Bi Se Se Bi Se Bi Se Bi Se Se Bi Se Bi Se Bi Se Se Bi Se Bi Se Bi Se Se Bi Se Bi Se Bi Se Se Bi Se Bi Se Bi Se Se Bi Se Bi Se Bi Se", "substrate_atoms": 160, "positions_from_the_learned_potential_A": [[-1.79, 4.76, 7.12], [-3.51, 2.9, 8.37], [-4.15, 0.16, 8.43], [-9.99, -3.68, 9.07], [-2.52, 4.57, 8.87], [-0.96, 3.46, 9.45], [-1.63, 0.79, 9.46], [-3.17, 4.37, 10.74], [-4.21, 1.62, 10.88], [-0.87, 5.19, 12.12], [-1.59, 2.42, 12.12], [-2.5, 4.13, 12.67], [-0.0, 1.39, 12.67], [-3.39, 0.37, 13.21], [-4.13, 3.08, 13.22], [-0.74, 1.16, 14.49], [-1.76, 3.89, 14.53], [-3.37, 1.98, 15.81], [-4.11, 4.69, 15.81], [-0.0, 0.93, 16.35], [-2.5, 3.67, 16.35], [-0.89, 2.65, 16.9], [-1.63, 5.36, 16.9], [-3.24, 3.44, 18.18], [-4.26, 0.69, 18.21], [-0.87, 4.26, 19.49], [-1.61, 1.48, 19.49], [-2.51, 3.2, 20.03], [-10.0, -5.02, 20.0], [-3.44, 4.89, 20.64], [-4.11, 2.12, 20.63], [-0.79, 0.22, 21.82], [-1.79, 2.98, 21.99], [-3.3, 0.99, 23.29], [-4.01, 3.8, 23.45], [-4.98, -0.02, 23.56], [-2.4, 2.69, 23.83], [-0.77, 1.63, 24.29], [-1.43, 4.36, 24.43], [-3.02, 2.4, 25.65], [-1.79, -0.73, 7.12], [-3.51, 8.38, 8.37], [-4.15, 5.64, 8.43], [-9.99, 1.8, 9.07], [-2.52, -0.91, 8.87], [-0.96, 8.94, 9.45], [-1.63, 6.27, 9.46], [-3.17, -1.11, 10.74], [-4.21, 7.1, 10.88], [-0.87, -0.29, 12.12], [-1.59, 7.91, 12.12], [-2.5, -1.35, 12.67], [-0.0, 6.87, 12.67], [-3.39, 5.86, 13.21], [-4.13, 8.57, 13.22], [-0.74, 6.65, 14.49], [-1.76, 9.38, 14.53], [-3.37, 7.46, 15.81], [-4.11, -0.8, 15.81], [-0.0, 6.41, 16.35], [-2.5, 9.15, 16.35], [-0.89, 8.14, 16.9], [-1.63, -0.12, 16.9], [-3.24, 8.93, 18.18], [-4.26, 6.17, 18.21], [-0.87, 9.74, 19.49], [-1.61, 6.97, 19.49], [-2.5, 8.69, 20.02], [-10.0, 0.46, 20.0], [-3.43, -0.59, 20.62], [-4.1, 7.6, 20.64], [-0.79, 5.74, 21.83], [-1.73, 8.44, 21.96], [-3.32, 6.48, 23.29], [-4.03, -1.69, 23.19], [-5.0, 5.51, 23.56], [-2.45, 8.22, 23.77], [-0.87, 7.13, 24.37], [-1.49, 9.88, 24.36], [-3.28, 8.13, 25.52], [-6.79, -0.73, 7.12], [-8.51, -2.59, 8.37], [-9.15, 5.64, 8.43], [-4.99, 7.29, 9.07], [-7.52, -0.91, 8.87], [-5.96, -2.03, 9.45], [-6.63, 6.27, 9.46], [-8.17, -1.11, 10.74], [-9.21, -3.87, 10.88], [-5.87, -0.29, 12.12], [-6.59, -3.06, 12.12], [-7.5, -1.35, 12.67], [-5.0, 6.87, 12.67], [-8.39, 5.86, 13.21], [-9.13, -2.4, 13.22], [-5.74, 6.65, 14.49], [-6.76, -1.59, 14.53], [-8.37, -3.51, 15.81], [-9.11, -0.8, 15.81], [-5.0, 6.41, 16.35], [-7.5, -1.82, 16.35], [-5.89, -2.83, 16.9], [-6.63, -0.12, 16.9], [-8.24, -2.04, 18.18], [-9.26, -4.8, 18.21], [-5.87, -1.23, 19.49], [-6.61, 6.97, 19.49], [-7.51, -2.28, 20.02], [-5.0, 5.95, 20.0], [-8.43, -0.59, 20.62], [-9.11, -3.37, 20.63], [-5.8, 5.71, 21.81], [-6.76, -2.52, 21.94], [-8.32, -4.48, 23.27], [-9.03, -1.64, 23.24], [-9.99, 5.46, 23.57], [-7.46, -2.74, 23.76], [-5.85, 7.15, 24.28], [-6.44, -1.11, 24.36], [-8.24, -2.85, 25.53], [-6.79, 4.76, 7.12], [-8.51, 2.9, 8.37], [-9.15, 0.16, 8.43], [-4.99, 1.8, 9.07], [-7.52, 4.57, 8.87], [-5.96, 3.46, 9.45], [-6.63, 0.79, 9.46], [-8.17, 4.37, 10.74], [-9.21, 1.62, 10.88], [-5.87, 5.19, 12.12], [-6.59, 2.42, 12.12], [-7.5, 4.13, 12.67], [-5.0, 1.39, 12.67], [-8.39, 0.37, 13.21], [-9.13, 3.08, 13.22], [-5.74, 1.16, 14.49], [-6.76, 3.89, 14.53], [-8.37, 1.98, 15.81], [-9.11, 4.69, 15.81], [-5.0, 0.93, 16.35], [-7.5, 3.67, 16.35], [-5.89, 2.65, 16.9], [-6.63, 5.36, 16.9], [-8.24, 3.44, 18.18], [-9.26, 0.69, 18.21], [-5.87, 4.26, 19.49], [-6.61, 1.48, 19.49], [-7.5, 3.2, 20.03], [-5.0, 0.46, 20.0], [-8.44, 4.88, 20.64], [-9.1, 2.11, 20.64], [-5.8, 0.26, 21.82], [-6.8, 2.96, 22.03], [-8.33, 1.02, 23.48], [-9.0, 3.77, 23.52], [-0.03, 5.5, 23.6], [-7.35, 2.72, 23.89], [-5.74, 1.63, 24.34], [-6.43, 4.43, 24.41], [-7.84, 2.56, 25.77], [-0.85, 2.34, 37.68], [-0.36, 4.72, 36.23], [-2.7, 3.99, 34.2], [-2.2, 6.38, 32.53], [-0.25, 4.86, 30.86], [-2.59, 4.07, 28.85], [-2.06, 6.37, 27.43], [-3.71, -0.79, 37.68], [-3.22, 1.58, 36.23], [-5.56, 0.85, 34.2], [-5.06, 3.25, 32.53], [-3.21, 1.71, 30.9], [-5.49, 1.01, 28.77], [-5.03, 3.43, 27.41], [-9.42, 3.91, 37.68], [-8.93, -4.68, 36.23], [-1.28, 0.07, 34.2], [-0.77, 2.46, 32.53], [-8.88, -4.56, 30.91], [-1.21, 0.24, 28.84], [-0.63, 2.61, 27.45], [-6.56, 7.04, 37.68], [-6.07, -1.55, 36.23], [-8.42, -2.28, 34.2], [-7.91, 0.11, 32.53], [-5.94, -1.41, 30.87], [-8.27, -2.18, 28.83], [-7.86, 0.12, 27.36], [-2.28, 6.26, 37.68], [-1.79, 8.64, 36.23], [-4.13, 7.9, 34.2], [-3.63, -0.67, 32.53], [-1.66, 8.76, 30.88], [-3.97, 8.04, 28.8], [-3.61, -0.49, 27.37], [-7.99, -0.01, 37.68], [-7.5, 2.37, 36.23], [-9.85, 1.63, 34.2], [-9.34, 4.03, 32.53], [-7.43, 2.5, 30.87], [-9.72, 1.76, 28.76], [-9.4, 4.25, 27.4], [-5.14, 3.12, 37.68], [-4.64, 5.5, 36.23], [-6.99, 4.77, 34.2], [-6.49, 7.17, 32.53], [-4.58, 5.65, 30.86], [-6.9, 4.9, 28.83], [-6.27, 7.25, 27.45]], "relaxed_positions_A": [[-1.79, 4.76, 7.12], [-3.51, 2.9, 8.37], [-4.15, 0.16, 8.43], [-9.99, -3.68, 9.07], [-2.52, 4.57, 8.87], [-0.96, 3.46, 9.45], [-1.63, 0.79, 9.46], [-3.17, 4.37, 10.74], [-4.21, 1.62, 10.88], [-0.87, 5.19, 12.12], [-1.59, 2.42, 12.12], [-2.5, 4.13, 12.67], [0.0, 1.39, 12.67], [-3.39, 0.37, 13.21], [-4.13, 3.08, 13.22], [-0.74, 1.16, 14.49], [-1.76, 3.89, 14.53], [-3.37, 1.98, 15.81], [-4.11, 4.69, 15.81], [0.0, 0.93, 16.35], [-2.5, 3.67, 16.35], [-0.89, 2.65, 16.9], [-1.63, 5.36, 16.9], [-3.24, 3.44, 18.18], [-4.26, 0.69, 18.21], [-0.87, 4.26, 19.49], [-1.61, 1.48, 19.49], [-2.5, 3.2, 20.06], [-10.0, -5.03, 20.01], [-3.42, 4.91, 20.6], [-4.12, 2.13, 20.6], [-0.77, 0.22, 21.82], [-1.78, 2.97, 21.97], [-3.3, 1.01, 23.23], [-3.99, 3.82, 23.37], [-4.96, -0.02, 23.59], [-2.41, 2.69, 23.83], [-0.77, 1.64, 24.25], [-1.43, 4.36, 24.38], [-3.09, 2.39, 25.59], [-1.79, -0.73, 7.12], [-3.51, 8.38, 8.37], [-4.15, 5.64, 8.43], [-9.99, 1.8, 9.07], [-2.52, -0.91, 8.87], [-0.96, 8.94, 9.45], [-1.63, 6.27, 9.46], [-3.17, -1.11, 10.74], [-4.21, 7.1, 10.88], [-0.87, -0.29, 12.12], [-1.59, 7.91, 12.12], [-2.5, -1.35, 12.67], [0.0, 6.87, 12.67], [-3.39, 5.86, 13.21], [-4.13, 8.57, 13.22], [-0.74, 6.65, 14.49], [-1.76, 9.38, 14.53], [-3.37, 7.46, 15.81], [-4.11, -0.8, 15.81], [0.0, 6.41, 16.35], [-2.5, 9.15, 16.35], [-0.89, 8.14, 16.9], [-1.63, -0.12, 16.9], [-3.24, 8.93, 18.18], [-4.26, 6.17, 18.21], [-0.87, 9.74, 19.49], [-1.61, 6.97, 19.49], [-2.49, 8.69, 20.05], [-10.0, 0.46, 20.01], [-3.41, -0.57, 20.58], [-4.11, 7.61, 20.61], [-0.78, 5.73, 21.82], [-1.75, 8.42, 21.95], [-3.32, 6.49, 23.25], [-4.01, -1.67, 23.15], [-4.99, 5.5, 23.59], [-2.45, 8.22, 23.79], [-0.86, 7.14, 24.32], [-1.47, 9.87, 24.33], [-3.32, 8.11, 25.49], [-6.79, -0.73, 7.12], [-8.51, -2.59, 8.37], [-9.15, 5.64, 8.43], [-4.99, 7.29, 9.07], [-7.52, -0.91, 8.87], [-5.96, -2.03, 9.45], [-6.63, 6.27, 9.46], [-8.17, -1.11, 10.74], [-9.21, -3.87, 10.88], [-5.87, -0.29, 12.12], [-6.59, -3.06, 12.12], [-7.5, -1.35, 12.67], [-5.0, 6.87, 12.67], [-8.39, 5.86, 13.21], [-9.13, -2.4, 13.22], [-5.74, 6.65, 14.49], [-6.76, -1.59, 14.53], [-8.37, -3.51, 15.81], [-9.11, -0.8, 15.81], [-5.0, 6.41, 16.35], [-7.5, -1.82, 16.35], [-5.89, -2.83, 16.9], [-6.63, -0.12, 16.9], [-8.24, -2.04, 18.18], [-9.26, -4.8, 18.21], [-5.87, -1.23, 19.49], [-6.61, 6.97, 19.49], [-7.5, -2.28, 20.05], [-5.0, 5.95, 20.01], [-8.41, -0.57, 20.58], [-9.12, -3.36, 20.6], [-5.78, 5.7, 21.81], [-6.77, -2.53, 21.94], [-8.32, -4.47, 23.26], [-9.01, -1.63, 23.18], [-9.97, 5.46, 23.6], [-7.46, -2.74, 23.79], [-5.85, 7.15, 24.25], [-6.43, -1.11, 24.33], [-8.29, -2.83, 25.5], [-6.79, 4.76, 7.12], [-8.51, 2.9, 8.37], [-9.15, 0.16, 8.43], [-4.99, 1.8, 9.07], [-7.52, 4.57, 8.87], [-5.96, 3.46, 9.45], [-6.63, 0.79, 9.46], [-8.17, 4.37, 10.74], [-9.21, 1.62, 10.88], [-5.87, 5.19, 12.12], [-6.59, 2.42, 12.12], [-7.5, 4.13, 12.67], [-5.0, 1.39, 12.67], [-8.39, 0.37, 13.21], [-9.13, 3.08, 13.22], [-5.74, 1.16, 14.49], [-6.76, 3.89, 14.53], [-8.37, 1.98, 15.81], [-9.11, 4.69, 15.81], [-5.0, 0.93, 16.35], [-7.5, 3.67, 16.35], [-5.89, 2.65, 16.9], [-6.63, 5.36, 16.9], [-8.24, 3.44, 18.18], [-9.26, 0.69, 18.21], [-5.87, 4.26, 19.49], [-6.61, 1.48, 19.49], [-7.49, 3.2, 20.06], [-5.0, 0.46, 20.01], [-8.42, 4.9, 20.6], [-9.11, 2.13, 20.61], [-5.78, 0.24, 21.82], [-6.78, 2.95, 21.98], [-8.33, 1.03, 23.34], [-8.99, 3.79, 23.38], [-0.01, 5.49, 23.61], [-7.38, 2.71, 23.85], [-5.75, 1.64, 24.28], [-6.44, 4.41, 24.35], [-7.98, 2.5, 25.65], [-0.85, 2.36, 37.71], [-0.36, 4.73, 36.27], [-2.7, 4.0, 34.24], [-2.2, 6.4, 32.56], [-0.26, 4.86, 30.89], [-2.58, 4.1, 28.95], [-2.07, 6.39, 27.5], [-3.71, -0.78, 37.71], [-3.22, 1.6, 36.27], [-5.56, 0.87, 34.24], [-5.06, 3.27, 32.56], [-3.21, 1.71, 30.93], [-5.49, 1.01, 28.85], [-5.06, 3.43, 27.51], [-9.42, 3.92, 37.71], [-8.93, -4.67, 36.27], [-1.27, 0.08, 34.24], [-0.77, 2.48, 32.56], [-8.9, -4.54, 30.94], [-1.2, 0.25, 28.91], [-0.67, 2.6, 27.53], [-6.56, 7.06, 37.71], [-6.07, -1.53, 36.27], [-8.42, -2.27, 34.24], [-7.91, 0.13, 32.56], [-5.97, -1.42, 30.9], [-8.28, -2.17, 28.9], [-7.88, 0.14, 27.44], [-2.28, 6.28, 37.71], [-1.79, 8.65, 36.27], [-4.13, 7.92, 34.24], [-3.63, -0.65, 32.56], [-1.69, 8.77, 30.92], [-3.98, 8.06, 28.85], [-3.61, -0.48, 27.43], [-7.99, 0.01, 37.71], [-7.5, 2.38, 36.27], [-9.85, 1.65, 34.24], [-9.34, 4.05, 32.56], [-7.45, 2.5, 30.92], [-9.73, 1.77, 28.84], [-9.38, 4.25, 27.48], [-5.13, 3.14, 37.71], [-4.64, 5.52, 36.27], [-6.99, 4.79, 34.24], [-6.48, 7.18, 32.56], [-4.58, 5.66, 30.91], [-6.89, 4.92, 28.94], [-6.31, 7.24, 27.53]], "largest_force_eV_per_A": 0.025}, "notes_on_the_results": {"warnings": ["ZnSnF₆'s bare levels, and so the dipole, are those of its partly filled plane, and may be far from a real surface's. So may the line-up, where the crystals hardly bond.", "The Fermi level has reached r²SCAN's own conduction band, whose carriers hold it back, so the barriers are less sure. The edges are read just behind the relaxed atoms."]}, "run_times": ["structure search with the learned potential PET-MAD and D3 (209 atoms): 618 s on 16 vCPUs (AMD EPYC).", "r²SCAN+rVV10 potentials and edges of a bulk crystal in our DFT code (8 atoms): 4 s on 16 vCPUs (AMD EPYC).", "HSE06 band edges of a bulk crystal in our DFT code (8 atoms): 13 s on 16 vCPUs (AMD EPYC).", "r²SCAN+rVV10 relaxation of a slab in our DFT code, 3 runs (49 to 209 atoms): 94 to 483 s each on 16 vCPUs (Intel Xeon).", "r²SCAN+rVV10 single point of a slab in our DFT code (209 atoms): 321 s on 60 vCPUs (Intel Xeon).", "r²SCAN+rVV10 single point of a slab in our DFT code, 2 runs (49 to 160 atoms): 102 to 297 s each on 16 vCPUs (Intel Xeon)."]}